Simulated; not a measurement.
{"formula": "Cr3MoSe8", "space_group": "Pm", "property": "Bader charges", "method": {"name": "r²SCAN+rVV10, with Bader's analysis of the density", "program": "our DFT code", "known_error": "In our tests on over 100 crystals, our DFT code's and VASP's mean charges of an element differed by 0.01 e in the median, and by about 0.3 e at most, in perchlorates, where our DFT code's match a calculation with all the electrons."}, "notes": ["A Bader charge is not an oxidation state: in a salt it's usually smaller, and in an alloy it also counts how the atoms share the space.", "Our own script averages the atoms' charges, and gives any maximum of the density on a bond between two like atoms of a non-metal or metalloid to those atoms.", "Electrons between the atoms, as in an electride, count as an atom's unless the density has a maximum there.", "The remaining notes are on the crystal's structure and ground state.", "r²SCAN+rVV10 can give a metal moments that are too large, or that the real one lacks, and can choose the wrong order."], "caution": "The crystal's structure or ground state is in some doubt; see the notes after the results.", "structure": {"cell": {"a": 5.705, "b": 3.318, "c": 12.985, "beta": 98.38}, "sites": [["Cr", "1a", 0, 0, 0], ["Cr", "1a", 0.5044, 0, 0.5003], ["Cr", "1b", 0.5001, 0.5, 0.0004], ["Mo", "1b", 0.9982, 0.5, 0.5002], ["Se", "1a", 0.1307, 0, 0.3745], ["Se", "1a", 0.2142, 0, 0.6262], ["Se", "1a", 0.6256, 0, 0.8785], ["Se", "1a", 0.7067, 0, 0.1226], ["Se", "1b", 0.1255, 0.5, 0.878], ["Se", "1b", 0.2059, 0.5, 0.122], ["Se", "1b", 0.6175, 0.5, 0.3761], ["Se", "1b", 0.7, 0.5, 0.6246]], "relaxed_in": "r²SCAN+rVV10", "starting_structure": "a guess, made by putting other elements into another crystal's structure, and relaxing or resizing it with learned potentials"}, "values": {"mean_charges_e": {"Cr": 1.12, "Mo": 1.12, "Se": -0.56}, "mean_basin_volumes_Å3": {"Cr": 10.1, "Mo": 13.8, "Se": 24.9}}, "ground_state": {"method": "r²SCAN+rVV10", "program": "our DFT code", "energy_above_hull_meV_per_atom": 129, "magnetic_order": "antiferromagnetic"}, "notes_on_the_results": {"notes": ["The remaining notes are on the crystal's structure and ground state.", "The crystal's relaxation moved far from the starting structure.", "Another structure of this formula, one built by analogy in space group P-6m2, lies 5 meV per atom below the crystal.", "The ground state's bands, in r²SCAN+rVV10, touch or overlap only slightly, and that functional can close a real gap."]}, "run_times": {"this_property": ["Our DFT code, r²SCAN+rVV10 single point with Bader charges (24 atoms, 192 k-points, spin-polarised): 7.0 min on 16 vCPUs (AMD EPYC)."]}}